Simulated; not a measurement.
{"material": "Fd-3m ZnAl₂S₄(100) on I23 Bi₁₂GeO₂₀(100)", "family": "junctions of semiconductors and insulators", "design": {"substrate": "Bi12GeO20", "film": "ZnAl2S4", "fit": 1}, "method": "One abrupt interface between two stoichiometric slabs in vacuum, at 0 K, with the film strained to the substrate. Indices are on the axes of each space group's standard setting. Each crystal was relaxed beforehand in r²SCAN+rVV10 in VASP. The learned potential PET-MAD ranked its faces and endings, and with D3 chose the arrangement, and but for magnetic metals and some other magnets set the film's thinning and inner displacements and each slab's far face, which DFT holds as they are. r²SCAN+rVV10 in our DFT code (PAW, 480 eV, dipole correction) relaxed up to 6 Å on each side of the interface, and the same atoms of each slab alone, for up to three pairs of endings. The values are those of the pair with the highest work of separation less the cost of its two cuts, which is the potential's less what the bare slabs gain in DFT. A further search with PET-MAD and D3 then tried ZnAl₂S₄(100) ending in a chessboard of its tetrahedral cations, which needs a doubled cell. Its best pair of endings was relaxed in the same way, with its next if that was within 0.5 J/m², unless the potential put them over 1.5 J/m² behind the first search's best. They're ranked against single points of the first search's leading pair on that build, whose relaxed bare substrate they use where they share it. In that ranking the cuts' costs are from the bare slabs' DFT energies, with the potential's allowance for one face of a slab having relaxed more than the other. Any lead of under 0.4 J/m² then counts as a tie, as does one against a further pair that rests on the cost of a slab whose two faces are unlike. Band edges are those of the unstrained bulk crystals in HSE06, plus any spin–orbit shift, lined up by the atoms' potentials in each slab's middle, and followed to the interface along any field there. The spin–orbit shifts of Bi₁₂GeO₂₀ are HSE06's own, on that build. They're how far the whole zone's edges move, against the mean potential, when the coupling is turned on. The spin–orbit shifts of ZnAl₂S₄ are from r²SCAN in VASP.", "check_against_measurements": {"summary": "The valence offsets were compared with published measurements on 103 pairs, whatever face was measured, and the conduction offsets on 40, many of them derived from measured gaps. They were 0.91 and 0.93 eV off (root mean square). Half of the valence offsets were within 0.38 eV, but 19 missed by over 1 eV, and the worst by 3.9 eV. Sorted afterwards, those with a face that is said to be made neutral by a partly filled plane, or with a warning of a field, did no better than predicting no change, and those with a gap of over 6 eV were about 1.2 eV off. The work and the dipole are unchecked. About a fifth of the library was added after this comparison: most of its magnets, ordered alloys and semimetals, every crystal of over 24 atoms, and those with Pr, Nd or a noble gas.", "properties": {"valence offset": {"bar": "missed, with a mean error in a change of 0.92 eV, against a bar of 0.35 and 1.76 for predicting no change", "least_change_taken_as_resolved": "0.95 eV"}, "conduction offset": {"bar": "missed, with a mean error in a change of 0.70 eV, against a bar of 0.35 and 1.42 for predicting no change", "least_change_taken_as_resolved": "0.95 eV"}}}, "known_limit": "Our DFT code often warns that a k-mesh, which is shifted off Γ, lacks the crystal's symmetry. For 107 bulk crystals with that warning, the HSE06 gaps were within 0.1 eV of VASP's. Its effect on the slabs is untested.", "warnings": ["Only those faces of Bi₁₂GeO₂₀ that have small cells were tried, so it may have one of lower energy.", "Nothing tests how far the two crystals would react in time, or whether this interface could be grown. Other faces, endings or oxygen contents can give very different values."], "caution": "Some of these results are doubtful; see the notes after them.", "substrate": {"formula": "Bi12GeO20", "space_group": "I23", "lattice_lengths_A": [10.113, 10.113, 10.113], "face": "(100)", "cells_in_the_ending": 1, "outer_planes_before_relaxing": "O₂, Bi₂GeO₄ at 1.0 Å, Bi₂ at 1.2 Å, O₂ at 2.0 Å", "on_the_relaxed_bare_face": "each element's outermost atom lies at a depth of 0.0 Å for O, 0.8 Å for Bi and 0.8 Å for Ge", "hse06_gap_eV": 3.22, "r2scan_rvv10_gap_without_spin_orbit_coupling_eV": 2.82, "spin_orbit_coupling_included": true, "bare_ionisation_energy_eV": 6.66, "bare_electron_affinity_eV": 3.44}, "film": {"formula": "ZnAl2S4", "space_group": "Fd-3m", "lattice_lengths_A": [9.982, 9.982, 9.982], "face": "(100)", "cells_in_the_ending": 2, "outer_planes_before_relaxing": "Zn, Al₄S₈ at 1.2 Å, Zn₂ at 2.5 Å", "on_the_relaxed_bare_face": "each element's outermost atom lies at a depth of 0.0 Å for S, 0.1 Å for Zn and 0.5 Å for Al", "note": "The lattice lengths are the unstrained crystal's, and the bare levels the strained film's.", "hse06_gap_eV": 3.41, "r2scan_rvv10_gap_without_spin_orbit_coupling_eV": 2.88, "spin_orbit_coupling_included": true, "bare_ionisation_energy_eV": 7.01, "bare_electron_affinity_eV": 3.6}, "fit": "2 cells of ZnAl₂S₄(100) on 1 of Bi₁₂GeO₂₀(100), with [010] along [001], in 102.3 Å² and 244 atoms; the film is strained by +1.3% and +1.3% in the plane and −1.4% along its normal", "values": {"valence_offset_eV": 1.08, "conduction_offset_eV": 1.27, "work_of_separation_J_per_m2": 1.14, "shortest_distance_across_A": 1.8, "interface_dipole_eV": 1.43, "alignment": "staggered (type II), with the lower conduction edge in Bi₁₂GeO₂₀ and the higher valence edge in ZnAl₂S₄"}, "standard_errors": {"work_of_separation_J_per_m2": 0.15, "valence_offset_eV": 0.03, "conduction_offset_eV": 0.03, "interface_dipole_eV": 0.49, "shortest_distance_across_A": 0.01}, "definitions": {"valence_offset_eV": "The film's valence edge less the substrate's.", "conduction_offset_eV": "The film's conduction edge less the substrate's.", "work_of_separation_J_per_m2": "The energy to part the interface into two relaxed slabs, with the film still strained.", "shortest_distance_across_A": "The shortest distance between an atom of the substrate and one of the film.", "interface_dipole_eV": "How far joining raises the film's levels against the substrate's, from where a common vacuum level puts them.", "standard_errors": "Rough allowances for tied endings, a field in a slab, charge in r²SCAN's bands or a semimetal's gap on the k-mesh. They aren't statistical, and leave out the method's own error."}, "search": ["the learned potential PET-MAD, with D3's dispersion, relaxed 64 placings of 2 pairs of endings in its first search and 32 more in its further one, and has a work of separation of 1.18 J/m² for the reported placing", "Bi₁₂GeO₂₀ ends, before relaxing and in one cell of its face, in O₂, Bi₂GeO₄ at 1.0 Å, Bi₂ at 1.2 Å, O₂ at 2.0 Å", "ZnAl₂S₄(100) is made neutral by a partly filled outer plane, and ends, before relaxing and in 2 cells of its face, in Zn, Al₄S₈ at 1.2 Å, Zn₂ at 2.5 Å"], "other_endings": ["in the same DFT with Bi₁₂GeO₂₀ ending in O₂, Bi₄O₂ at 0.5 Å, O₄ at 1.2 Å, Bi₄O₂ at 1.8 Å, which ranks 0.23 J/m² behind: valence offset +1.02 eV, conduction offset +1.21 eV, dipole +2.40 eV and work of separation 0.85 J/m², with a bare ionisation energy of 5.62 eV for Bi₁₂GeO₂₀ and Al–O nearest across (its joined cell's furthest atom, of O, moved 0.61 Å; less sure, for a rearranged bare slab)", "in the same functional, on the earlier build, with Bi₁₂GeO₂₀ ending in O₂, Bi₄O₂ at 0.5 Å, O₄ at 1.2 Å, Bi₄O₂ at 1.8 Å and ZnAl₂S₄ ending in AlS₂, Zn at 1.3 Å, Al₂S₄ at 2.6 Å (the cut goes through a plane of Al₂S₄, and leaves it partly filled, with AlS₂) (in 1 cell of its face), which ranks 0.50 J/m² behind: valence offset +1.12 eV, conduction offset +1.31 eV, dipole +3.23 eV and work of separation 0.99 J/m², with a bare ionisation energy of 5.65 eV for Bi₁₂GeO₂₀, a bare ionisation energy of 7.76 eV for ZnAl₂S₄ and Al–O nearest across (its joined cell's furthest atom, of Al, moved 1.21 Å; less sure, for a rearranged joined cell and a rearranged bare slab)", "in the same functional, on the earlier build, with ZnAl₂S₄ ending in AlS₂, Zn at 1.3 Å, Al₂S₄ at 2.6 Å (the cut goes through a plane of Al₂S₄, and leaves it partly filled, with AlS₂) (in 1 cell of its face), which ranks 0.80 J/m² behind: valence offset +0.00 eV, conduction offset +0.19 eV, dipole +1.08 eV and work of separation 0.70 J/m², with a bare ionisation energy of 7.76 eV for ZnAl₂S₄ and Al–O nearest across (its joined cell's furthest atom, of O, moved 1.99 Å; less sure, for a rearranged joined cell)"], "bonding": "shortest distance across 1.80 Å (Al–O, the film's atom first); contacts within 1.17 times their covalent radii and 0.7 Å of both atoms' shortest: Al–O 3.9 per nm² at 1.80–1.81 Å, Zn–O 1.0 per nm² at 1.92 Å, S–Bi 5.9 per nm² at 2.67–2.93 Å", "structure": {"cell_A": [[10.113, 0.0, 0.0], [0.0, 10.113, 0.0], [0.0, 0.0, 51.84]], "symbols": "O O Bi Bi Bi Bi O O O O O O O O Bi Bi Bi Bi O O O O Bi Bi O O Ge O O Bi Bi O O O O Bi Bi Bi Bi O O O O O O O O Bi Bi Bi Bi O O O O Bi Bi O O Ge O O Bi Bi O O O O Bi Bi Bi Bi O O O O O O O O Bi Bi Bi Bi O O O O Bi Bi O O Ge O O Bi Bi O O O O Bi Bi Bi Bi O O O O O O O O Bi Bi Bi Bi O O O O Bi Bi O O Ge O O Bi Bi O O Zn S S S S Al Al Al Al S S S S Zn Zn S S S S Al Al Al Al S S S S Zn Zn S S S S Al Al Al Al S S S S Zn Zn S S S S Al Al Al Al S S S S Zn Zn S S S S Al Al Al Al S S S S Zn Zn S S S S Al Al Al Al S S S S Zn Zn S S S S Al Al Al Al S S S S Zn Zn S S S S Al Al Al Al S S S S Zn", "substrate_atoms": 132, "positions_from_the_learned_potential_A": [[3.46, 5.05, 6.55], [6.66, 5.07, 6.56], [3.26, 9.84, 7.06], [6.85, 0.26, 7.06], [5.0, 3.39, 7.01], [5.12, 6.71, 7.01], [2.2, 8.01, 7.37], [7.9, 2.1, 7.38], [9.89, 6.39, 7.51], [0.22, 3.73, 7.51], [4.97, 8.84, 7.71], [5.14, 1.27, 7.7], [6.97, 7.02, 8.26], [3.15, 3.09, 8.26], [9.82, 1.91, 8.32], [0.29, 8.21, 8.32], [8.16, 5.16, 8.06], [1.96, 4.95, 8.06], [7.63, 9.94, 8.92], [2.48, 0.17, 8.92], [4.24, 6.19, 9.02], [5.87, 3.92, 9.02], [3.27, 1.91, 10.06], [6.84, 8.2, 10.06], [1.32, 7.56, 10.09], [8.79, 2.55, 10.1], [5.06, 5.06, 10.12], [8.78, 7.54, 10.35], [1.33, 2.57, 10.34], [6.85, 1.76, 10.36], [3.26, 8.35, 10.36], [3.98, 4.14, 11.15], [6.13, 5.97, 11.15], [7.65, 0.16, 11.58], [2.47, 9.96, 11.58], [8.29, 4.9, 11.97], [1.82, 5.21, 11.97], [9.96, 8.34, 12.02], [0.15, 1.77, 12.02], [7.04, 3.08, 12.18], [3.08, 7.04, 12.18], [4.93, 1.35, 12.7], [5.18, 8.76, 12.7], [9.99, 3.71, 12.75], [0.12, 6.4, 12.75], [1.98, 1.98, 13.27], [8.13, 8.13, 13.27], [4.9, 6.83, 13.43], [5.21, 3.29, 13.43], [3.23, 0.15, 13.48], [6.88, 9.96, 13.48], [2.56, 4.93, 13.9], [7.56, 5.18, 13.9], [9.09, 1.02, 14.23], [1.02, 9.09, 14.23], [8.34, 6.88, 15.1], [1.77, 3.23, 15.1], [6.4, 2.5, 15.13], [3.71, 7.61, 15.13], [0.0, 0.0, 15.25], [3.71, 2.5, 15.37], [6.4, 7.61, 15.37], [1.77, 6.88, 15.4], [8.34, 3.23, 15.4], [9.09, 9.09, 16.28], [1.02, 1.02, 16.28], [2.56, 5.18, 16.6], [7.56, 4.93, 16.6], [3.23, 9.96, 17.02], [6.88, 0.15, 17.02], [4.9, 3.29, 17.08], [5.21, 6.83, 17.08], [1.98, 8.13, 17.23], [8.13, 1.98, 17.23], [9.99, 6.4, 17.75], [0.12, 3.71, 17.75], [4.93, 8.76, 17.81], [5.18, 1.35, 17.81], [7.04, 7.04, 18.33], [3.08, 3.08, 18.33], [9.96, 1.77, 18.48], [0.15, 8.34, 18.48], [8.29, 5.21, 18.54], [1.82, 4.9, 18.54], [7.61, 9.99, 18.96], [2.5, 0.12, 18.96], [4.03, 6.08, 19.29], [6.08, 4.03, 19.29], [3.29, 1.82, 20.16], [6.83, 8.29, 20.16], [1.35, 7.56, 20.19], [8.76, 2.56, 20.19], [5.06, 5.06, 20.31], [8.76, 7.56, 20.43], [1.35, 2.56, 20.43], [6.83, 1.82, 20.46], [3.29, 8.29, 20.46], [4.13, 4.02, 21.44], [6.07, 6.07, 21.34], [7.6, 0.14, 21.67], [2.51, 9.98, 21.71], [8.22, 4.87, 22.05], [1.75, 5.37, 22.04], [9.88, 8.4, 22.09], [0.22, 1.85, 22.14], [6.99, 3.06, 22.3], [3.1, 7.07, 22.22], [4.95, 1.35, 22.82], [5.13, 8.78, 22.9], [10.01, 3.79, 22.78], [0.06, 6.47, 22.81], [2.09, 2.17, 23.36], [8.03, 8.08, 23.32], [4.72, 6.87, 23.71], [5.15, 3.31, 23.45], [3.23, 0.15, 23.67], [6.83, 9.96, 23.61], [2.46, 5.25, 24.0], [7.55, 5.05, 24.02], [9.07, 1.27, 24.35], [0.94, 9.13, 24.34], [8.39, 6.77, 25.02], [1.62, 3.52, 25.02], [6.29, 1.8, 25.42], [3.52, 8.12, 24.96], [10.07, 0.14, 25.28], [3.56, 3.51, 25.79], [6.43, 6.94, 25.75], [1.85, 7.36, 25.88], [8.05, 2.86, 25.83], [8.91, 9.18, 26.07], [1.08, 1.24, 26.08], [10.08, 5.25, 45.22], [1.03, 1.39, 45.29], [3.83, 4.19, 45.28], [6.18, 6.35, 45.28], [8.98, 9.16, 45.28], [1.19, 9.26, 44.79], [8.82, 1.29, 44.79], [6.07, 4.03, 44.79], [3.93, 6.51, 44.79], [6.43, 1.64, 45.01], [3.58, 8.9, 45.01], [1.45, 6.77, 45.08], [8.57, 3.77, 45.09], [2.5, 2.72, 44.03], [7.52, 7.81, 44.03], [3.63, 6.65, 42.52], [6.37, 3.9, 42.52], [8.68, 1.59, 42.53], [1.32, 8.96, 42.53], [8.78, 3.99, 42.58], [1.23, 6.55, 42.58], [3.78, 9.1, 42.66], [6.23, 1.45, 42.66], [3.82, 1.39, 42.56], [1.1, 4.12, 42.6], [8.91, 6.42, 42.6], [6.18, 9.15, 42.56], [5.01, 5.27, 41.29], [10.06, 0.22, 41.29], [1.11, 6.43, 40.21], [3.85, 9.17, 40.21], [6.16, 1.38, 40.21], [8.9, 4.11, 40.21], [1.21, 4.01, 40.14], [8.8, 6.54, 40.14], [6.27, 9.06, 40.14], [3.74, 1.48, 40.14], [6.37, 6.64, 40.07], [3.64, 3.9, 40.07], [1.32, 1.58, 40.07], [8.69, 8.96, 40.07], [2.48, 7.8, 38.91], [7.53, 2.74, 38.91], [3.64, 1.58, 37.75], [6.37, 8.96, 37.75], [8.69, 6.64, 37.75], [1.32, 3.9, 37.75], [8.8, 9.06, 37.68], [1.21, 1.48, 37.68], [3.74, 4.01, 37.68], [6.27, 6.54, 37.68], [3.85, 6.43, 37.61], [1.11, 9.17, 37.61], [8.9, 1.38, 37.61], [6.16, 4.11, 37.61], [5.0, 0.22, 36.45], [10.06, 5.27, 36.45], [1.11, 1.38, 35.29], [3.85, 4.11, 35.29], [6.16, 6.43, 35.29], [8.9, 9.17, 35.29], [1.21, 9.06, 35.22], [8.8, 1.48, 35.22], [6.27, 4.01, 35.22], [3.74, 6.54, 35.22], [6.37, 1.58, 35.15], [3.64, 8.96, 35.15], [1.32, 6.64, 35.15], [8.69, 3.9, 35.15], [2.48, 2.74, 33.99], [7.53, 7.8, 33.99], [3.64, 6.64, 32.83], [6.37, 3.9, 32.83], [8.69, 1.58, 32.83], [1.32, 8.96, 32.83], [8.8, 4.01, 32.76], [1.21, 6.54, 32.76], [3.74, 9.06, 32.76], [6.27, 1.48, 32.76], [3.85, 1.38, 32.69], [1.11, 4.11, 32.69], [8.9, 6.43, 32.69], [6.16, 9.17, 32.69], [5.0, 5.28, 31.48], [10.06, 0.21, 31.53], [1.1, 6.4, 30.39], [3.87, 9.16, 30.4], [6.16, 1.39, 30.4], [8.91, 4.14, 30.4], [1.28, 4.0, 30.28], [8.72, 6.54, 30.29], [6.26, 9.04, 30.3], [3.76, 1.51, 30.31], [6.31, 6.65, 30.13], [3.68, 3.9, 30.16], [1.33, 1.56, 30.24], [8.68, 8.97, 30.25], [2.61, 7.65, 29.2], [7.39, 2.94, 29.21], [3.67, 1.48, 27.95], [6.35, 9.07, 27.91], [8.67, 6.63, 27.92], [1.29, 3.85, 27.92], [8.77, 9.0, 27.86], [1.2, 1.45, 27.86], [3.71, 3.84, 27.55], [6.25, 6.63, 27.52], [3.77, 6.34, 27.61], [1.19, 9.04, 27.92], [8.8, 1.44, 27.95], [6.19, 4.15, 27.6], [5.55, 0.82, 26.88]], "relaxed_positions_A": [[3.46, 5.05, 6.55], [6.66, 5.07, 6.56], [3.26, 9.84, 7.06], [6.85, 0.26, 7.06], [5.0, 3.39, 7.01], [5.12, 6.71, 7.01], [2.2, 8.01, 7.37], [7.9, 2.1, 7.38], [9.89, 6.39, 7.51], [0.22, 3.73, 7.51], [4.97, 8.84, 7.71], [5.14, 1.27, 7.7], [6.97, 7.02, 8.26], [3.15, 3.09, 8.26], [9.82, 1.91, 8.32], [0.29, 8.21, 8.32], [8.16, 5.16, 8.06], [1.96, 4.95, 8.06], [7.63, 9.94, 8.92], [2.48, 0.17, 8.92], [4.24, 6.19, 9.02], [5.87, 3.92, 9.02], [3.27, 1.91, 10.06], [6.84, 8.2, 10.06], [1.32, 7.56, 10.09], [8.79, 2.55, 10.1], [5.06, 5.06, 10.12], [8.78, 7.54, 10.35], [1.33, 2.57, 10.34], [6.85, 1.76, 10.36], [3.26, 8.35, 10.36], [3.98, 4.14, 11.15], [6.13, 5.97, 11.15], [7.65, 0.16, 11.58], [2.47, 9.96, 11.58], [8.29, 4.9, 11.97], [1.82, 5.21, 11.97], [9.96, 8.34, 12.02], [0.15, 1.77, 12.02], [7.04, 3.08, 12.18], [3.08, 7.04, 12.18], [4.93, 1.35, 12.7], [5.18, 8.76, 12.7], [9.99, 3.71, 12.75], [0.12, 6.4, 12.75], [1.98, 1.98, 13.27], [8.13, 8.13, 13.27], [4.9, 6.83, 13.43], [5.21, 3.29, 13.43], [3.23, 0.15, 13.48], [6.88, 9.96, 13.48], [2.56, 4.93, 13.9], [7.56, 5.18, 13.9], [9.09, 1.02, 14.23], [1.02, 9.09, 14.23], [8.34, 6.88, 15.1], [1.77, 3.23, 15.1], [6.4, 2.5, 15.13], [3.71, 7.61, 15.13], [0.0, 0.0, 15.25], [3.71, 2.5, 15.37], [6.4, 7.61, 15.37], [1.77, 6.88, 15.4], [8.34, 3.23, 15.4], [9.09, 9.09, 16.28], [1.02, 1.02, 16.28], [2.56, 5.18, 16.6], [7.56, 4.93, 16.6], [3.23, 9.96, 17.02], [6.88, 0.15, 17.02], [4.9, 3.29, 17.08], [5.21, 6.83, 17.08], [1.98, 8.13, 17.23], [8.13, 1.98, 17.23], [9.99, 6.4, 17.75], [0.12, 3.71, 17.75], [4.93, 8.76, 17.81], [5.18, 1.35, 17.81], [7.04, 7.04, 18.33], [3.08, 3.08, 18.33], [9.96, 1.77, 18.48], [0.15, 8.34, 18.48], [8.29, 5.21, 18.54], [1.82, 4.9, 18.54], [7.61, 9.99, 18.96], [2.5, 0.12, 18.96], [4.03, 6.08, 19.29], [6.08, 4.03, 19.29], [3.29, 1.82, 20.16], [6.83, 8.29, 20.16], [1.35, 7.56, 20.19], [8.76, 2.56, 20.19], [5.06, 5.06, 20.31], [8.76, 7.56, 20.43], [1.35, 2.56, 20.43], [6.83, 1.82, 20.46], [3.29, 8.29, 20.46], [4.13, 4.01, 21.42], [6.07, 6.08, 21.33], [7.59, 0.14, 21.67], [2.51, 9.98, 21.7], [8.22, 4.87, 22.06], [1.76, 5.36, 22.04], [9.88, 8.4, 22.1], [0.23, 1.85, 22.14], [6.99, 3.07, 22.29], [3.1, 7.07, 22.22], [4.95, 1.34, 22.81], [5.12, 8.78, 22.89], [10.02, 3.79, 22.77], [0.07, 6.47, 22.81], [2.1, 2.17, 23.34], [8.02, 8.07, 23.3], [4.72, 6.87, 23.71], [5.15, 3.3, 23.46], [3.22, 0.14, 23.66], [6.81, 9.96, 23.6], [2.49, 5.23, 23.98], [7.55, 5.04, 24.02], [9.06, 1.26, 24.34], [0.94, 9.16, 24.31], [8.39, 6.78, 25.02], [1.63, 3.52, 25.01], [6.29, 1.85, 25.37], [3.51, 8.12, 24.95], [10.06, 0.14, 25.27], [3.56, 3.51, 25.78], [6.43, 6.95, 25.74], [1.85, 7.34, 25.87], [8.07, 2.88, 25.79], [8.92, 9.17, 26.06], [1.08, 1.24, 26.08], [10.08, 5.26, 45.23], [1.02, 1.39, 45.29], [3.83, 4.19, 45.29], [6.17, 6.35, 45.29], [8.98, 9.16, 45.29], [1.19, 9.26, 44.8], [8.82, 1.29, 44.8], [6.07, 4.03, 44.8], [3.93, 6.52, 44.8], [6.43, 1.64, 45.02], [3.58, 8.9, 45.02], [1.44, 6.77, 45.09], [8.56, 3.77, 45.09], [2.49, 2.72, 44.03], [7.52, 7.82, 44.03], [3.63, 6.65, 42.53], [6.37, 3.9, 42.53], [8.68, 1.59, 42.53], [1.32, 8.96, 42.53], [8.78, 3.99, 42.58], [1.23, 6.55, 42.58], [3.77, 9.1, 42.67], [6.23, 1.45, 42.67], [3.82, 1.4, 42.57], [1.1, 4.12, 42.61], [8.91, 6.43, 42.61], [6.18, 9.15, 42.57], [5.0, 5.27, 41.3], [10.06, 0.22, 41.3], [1.11, 6.43, 40.22], [3.84, 9.17, 40.22], [6.16, 1.38, 40.22], [8.9, 4.11, 40.22], [1.21, 4.01, 40.15], [8.79, 6.54, 40.15], [6.27, 9.07, 40.15], [3.74, 1.48, 40.15], [6.37, 6.64, 40.08], [3.63, 3.9, 40.08], [1.32, 1.59, 40.08], [8.69, 8.96, 40.08], [2.47, 7.8, 38.92], [7.53, 2.75, 38.92], [3.63, 1.59, 37.76], [6.37, 8.96, 37.76], [8.69, 6.64, 37.76], [1.32, 3.9, 37.76], [8.79, 9.07, 37.69], [1.21, 1.48, 37.69], [3.74, 4.01, 37.69], [6.27, 6.54, 37.69], [3.84, 6.43, 37.62], [1.11, 9.17, 37.62], [8.9, 1.38, 37.62], [6.16, 4.11, 37.62], [5.0, 0.22, 36.46], [10.06, 5.27, 36.46], [1.11, 1.38, 35.3], [3.84, 4.11, 35.3], [6.16, 6.43, 35.3], [8.9, 9.17, 35.3], [1.21, 9.07, 35.23], [8.79, 1.48, 35.23], [6.27, 4.01, 35.23], [3.74, 6.54, 35.23], [6.37, 1.59, 35.16], [3.63, 8.96, 35.16], [1.32, 6.64, 35.16], [8.69, 3.9, 35.16], [2.47, 2.75, 34.0], [7.53, 7.8, 34.0], [3.63, 6.64, 32.84], [6.37, 3.9, 32.84], [8.69, 1.59, 32.84], [1.32, 8.96, 32.84], [8.79, 4.01, 32.77], [1.21, 6.54, 32.77], [3.74, 9.07, 32.77], [6.27, 1.48, 32.77], [3.84, 1.38, 32.7], [1.11, 4.11, 32.7], [8.9, 6.43, 32.7], [6.16, 9.17, 32.7], [5.0, 5.28, 31.49], [10.06, 0.21, 31.55], [1.1, 6.4, 30.39], [3.87, 9.17, 30.4], [6.15, 1.39, 30.4], [8.91, 4.14, 30.4], [1.27, 4.0, 30.28], [8.73, 6.54, 30.29], [6.26, 9.06, 30.3], [3.76, 1.51, 30.32], [6.31, 6.66, 30.1], [3.68, 3.91, 30.14], [1.32, 1.55, 30.22], [8.69, 8.97, 30.23], [2.61, 7.66, 29.21], [7.39, 2.93, 29.21], [3.68, 1.49, 27.95], [6.34, 9.09, 27.89], [8.67, 6.63, 27.91], [1.28, 3.86, 27.9], [8.76, 9.0, 27.85], [1.2, 1.47, 27.85], [3.7, 3.85, 27.55], [6.26, 6.65, 27.51], [3.76, 6.35, 27.6], [1.21, 9.03, 27.89], [8.79, 1.45, 27.92], [6.2, 4.15, 27.58], [5.56, 0.88, 26.86]], "largest_force_eV_per_A": 0.056}, "notes_on_the_results": {"warnings": ["ZnAl₂S₄'s bare levels, and so the dipole, are those of its partly filled plane, and may be far from a real surface's. So may the line-up, where the crystals hardly bond.", "Another arrangement ties with the reported one, so its values could have come first.", "The comparison with measurements was made on an earlier build than this pair's runs, and wasn't repeated on theirs.", "The comparison with measurements had no search of the whole zone, and took every spin–orbit shift from r²SCAN, so it doesn't test how the edges of Bi₁₂GeO₂₀ are found here."]}, "run_times": ["structure search with the learned potential PET-MAD and D3 (244 atoms): 1,258 s on 16 vCPUs (Intel Xeon).", "r²SCAN+rVV10 potentials and edges of a bulk crystal in our DFT code, 2 runs (14 to 33 atoms): 10 to 11 s each on 16 vCPUs (AMD EPYC, Intel Xeon).", "HSE06 band edges of a bulk crystal in our DFT code (33 atoms): 19 s on 60 vCPUs (AMD EPYC).", "HSE06 band edges of a bulk crystal in our DFT code (14 atoms): 12 s on 16 vCPUs (AMD EPYC).", "r²SCAN+rVV10 relaxation of a slab in our DFT code, 5 runs (112 to 244 atoms): 87 to 893 s each on 16 vCPUs (AMD EPYC, Intel Xeon).", "r²SCAN+rVV10 single point of a slab in our DFT code, 5 runs (112 to 244 atoms): 52 to 339 s each on 16 vCPUs (AMD EPYC, Intel Xeon).", "structure search with the learned potential PET-MAD and D3 (244 atoms): 1,042 s on 16 vCPUs (AMD EPYC).", "r²SCAN+rVV10 single point of a slab in our DFT code, 3 runs (244 atoms): 120 to 301 s each on 16 vCPUs (AMD EPYC, Intel Xeon).", "r²SCAN+rVV10 single point of a slab in our DFT code, 4 runs (112 to 132 atoms): 58 to 231 s each on 8 vCPUs (AMD EPYC, Intel Xeon).", "potentials and band edges of a bulk crystal in our DFT code, in r²SCAN+rVV10, 2 runs (14 to 33 atoms): 6 to 13 s each on 16 vCPUs (Intel Xeon).", "r²SCAN+rVV10 relaxation of a slab in our DFT code, 2 runs (244 atoms): 850 to 858 s each on 32 vCPUs (Intel Xeon).", "r²SCAN+rVV10 relaxation of a slab in our DFT code, 2 runs (112 to 132 atoms): 49 to 186 s each on 16 vCPUs (AMD EPYC, Intel Xeon).", "energies of bare slabs, with their faces cut and relaxed, in the learned potential PET-MAD with D3, 2 runs (112 to 132 atoms): 105 to 172 s each on 4 vCPUs (AMD EPYC).", "HSE06 band edges of Bi₁₂GeO₂₀, at listed points and over the zone, in our DFT code (33 atoms): 41 s on 16 vCPUs (AMD EPYC).", "HSE06 band edges of Bi₁₂GeO₂₀ over the zone, without and with spin–orbit coupling, each started from r²SCAN, in our DFT code (33 atoms): 782 s on 16 vCPUs (Intel Xeon).", "HSE06 band edges of ZnAl₂S₄, at listed points and over the zone, in our DFT code (14 atoms): 23 s on 16 vCPUs (Intel Xeon)."]}